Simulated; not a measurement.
{"series": "Single impacts of Ar at 50 eV on Cu(111), along the normal, aimed at a point 0.1 Å from the middle of the widest gap between the top atoms", "what_changes": "the surface's ending or coverage, and with it the atoms at the aim", "about": "These values are gathered from the members' own records, and the series may have further members that aren't given here. A pair of members is compared in the methods that have both. The methods disagree on it if two put it in opposite orders, each by more than any stated margin, and it's otherwise too close to tell if one is within that margin. Signs are counted likewise. A percentage is null where the mean size is within the margin. Agreement between methods doesn't show that they're right.", "quantities": [{"quantity": "the share of its energy that the projectile takes away, in %", "methods_and_checks": [{"for": ["bare Cu(111)"], "about": "Each value is from one trajectory of a neutral atom into a slab at rest, by Born–Oppenheimer dynamics in VASP in the functional that is named. In r²SCAN this method passed our check against measured scattering and trapping of noble gases on Pt and W, which doesn't test damage or sputtering. The periodic cells are small, which can change what leaves and the damage. Such cells were tested against much larger ones with Ar, on a learned potential. Where either cell lost an atom off its top, both lost as many in about 70%. The counts of broken bonds differed by 28% of their mean. Bonds are judged by distance."}, {"for": ["bare Cu(111), after adding 9.1 Cl per nm²"], "about": "Each value is from one trajectory of a neutral atom into a slab at rest, by Born–Oppenheimer dynamics in VASP in the functional that is named. It hasn't been checked against measurements. The periodic cells are small, which can change what leaves and the damage. Such cells were tested against much larger ones with Ar, on a learned potential. Where either cell lost an atom off its top, both lost as many in about 70%. The counts of broken bonds differed by 28% of their mean. Bonds are judged by distance."}], "members": [{"member": "bare Cu(111)", "note": "In r²SCAN: The Ar is reflected, and keeps 2.97 eV (5.9% of its energy). Nothing else leaves within 411 fs. No bond is left broken or new.", "r²SCAN": 5.9}, {"member": "bare Cu(111), after adding 9.1 Cl per nm²", "note": "In r²SCAN: The Ar is reflected, and keeps 5.20 eV (10.4% of its energy). Nothing else leaves within 167 fs. Its own record lists a doubt.", "r²SCAN": 10.4}]}, {"quantity": "the projectile's greatest depth beneath the top layer of Cu atoms, in Å", "methods_and_checks": [{"for": ["bare Cu(111)"], "about": "Each value is from one trajectory of a neutral atom into a slab at rest, by Born–Oppenheimer dynamics in VASP in the functional that is named. In r²SCAN this method passed our check against measured scattering and trapping of noble gases on Pt and W, which doesn't test damage or sputtering. That layer's height is the one above which the slab at rest has about one such atom per 30 Å²."}, {"for": ["bare Cu(111), after adding 9.1 Cl per nm²"], "about": "Each value is from one trajectory of a neutral atom into a slab at rest, by Born–Oppenheimer dynamics in VASP in the functional that is named. It hasn't been checked against measurements. That layer's height is the one above which the slab at rest has about one such atom per 30 Å²."}], "members": [{"member": "bare Cu(111)", "note": "Its highest Cu, which is bonded to 9 Cu, lies 0.0 Å above that layer, and its highest atom of any kind 0.0 Å.", "r²SCAN": 1.82}, {"member": "bare Cu(111), after adding 9.1 Cl per nm²", "note": "Its highest Cu, which is bonded to 9 Cu and 3 Cl, lies 0.2 Å above that layer, and its highest atom of any kind 1.8 Å. Its own record lists a doubt.", "r²SCAN": -0.78}]}, {"quantity": "the greatest kinetic energy of any of the slab's atoms, in eV", "methods_and_checks": [{"for": ["bare Cu(111)"], "about": "Each value is from one trajectory of a neutral atom into a slab at rest, by Born–Oppenheimer dynamics in VASP in the functional that is named. In r²SCAN this method passed our check against measured scattering and trapping of noble gases on Pt and W, which doesn't test damage or sputtering."}, {"for": ["bare Cu(111), after adding 9.1 Cl per nm²"], "about": "Each value is from one trajectory of a neutral atom into a slab at rest, by Born–Oppenheimer dynamics in VASP in the functional that is named. It hasn't been checked against measurements."}], "members": [{"member": "bare Cu(111)", "r²SCAN": 7.8}, {"member": "bare Cu(111), after adding 9.1 Cl per nm²", "note": "Its own record lists a doubt.", "r²SCAN": 40.07}]}, {"quantity": "the potential energy at the step with the greatest force on the projectile, in eV", "methods_and_checks": ["Single points in VASP on structures from one r²SCAN trajectory for each member, counted from the slab at rest and the projectile far away. All the methods share those structures, and what an impact leaves is partly chance, so their agreement doesn't make a jump between members a trend. No such energy has been checked against a measurement."], "members": [{"member": "bare Cu(111)", "r²SCAN": 18.22, "r²SCAN+rVV10": 17.99, "PBEsol": 17.27, "RPBE": 19.61}, {"member": "bare Cu(111), after adding 9.1 Cl per nm²", "note": "Its own record lists a doubt.", "r²SCAN": 32.27, "r²SCAN+rVV10": 32.01, "PBEsol": 31.44, "RPBE": 33.46}], "agreement": {"margin": 0.2, "all methods": {"on_each_member's_sign": {"agree": 2, "disagree": 0}, "on_each_pair's_order": {"agree": 1, "disagree": 0}}, "r²SCAN+rVV10 against r²SCAN": {"on_each_member's_sign": {"agree": 2, "disagree": 0}, "on_each_pair's_order": {"agree": 1, "disagree": 0}, "mean_difference": -0.245, "mean_absolute_difference_as_percent_of_the_mean_size": 1.0, "mean_absolute_difference_in_changes_between_members_as_percent_of_their_mean_size": 0.2}, "PBEsol against r²SCAN": {"on_each_member's_sign": {"agree": 2, "disagree": 0}, "on_each_pair's_order": {"agree": 1, "disagree": 0}, "mean_difference": -0.89, "mean_absolute_difference_as_percent_of_the_mean_size": 3.5, "mean_absolute_difference_in_changes_between_members_as_percent_of_their_mean_size": 0.9}, "RPBE against r²SCAN": {"on_each_member's_sign": {"agree": 2, "disagree": 0}, "on_each_pair's_order": {"agree": 1, "disagree": 0}, "mean_difference": 1.29, "mean_absolute_difference_as_percent_of_the_mean_size": 5.1, "mean_absolute_difference_in_changes_between_members_as_percent_of_their_mean_size": 1.4}}}]}